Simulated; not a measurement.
{"formula": "Na2RaSnS4", "space_group": "I-42m", "property": "Bader charges", "method": {"name": "r²SCAN+rVV10, with Bader's analysis of the density", "program": "our DFT code", "known_error": "In our tests on over 100 crystals, our DFT code's and VASP's mean charges of an element differed by 0.01 e in the median, and by about 0.3 e at most, in perchlorates, where our DFT code's match a calculation with all the electrons."}, "notes": ["A Bader charge is not an oxidation state: in a salt it's usually smaller, and in an alloy it also counts how the atoms share the space.", "Our own script averages the atoms' charges, and gives any maximum of the density on a bond between two like atoms of a non-metal or metalloid to those atoms.", "The values leave out spin–orbit coupling.", "The remaining notes are on the crystal's structure and ground state.", "Nearly all the compounds of Ra from which the hull is built are copies of like elements' compounds, so a missing competing phase is likelier than usual.", "The gap in r²SCAN+rVV10 is typically 20 to 30% too narrow, by our tests."], "values": {"mean_charges_e": {"Na": 0.85, "Ra": 1.55, "Sn": 1.6, "S": -1.21}, "mean_basin_volumes_Å3": {"Na": 10.3, "Ra": 31.9, "Sn": 17.7, "S": 36.4}}, "structure": {"cell": {"a": 7.253, "c": 8.208}, "sites": [["Na", "4d", 0, 0.5, 0.25], ["Ra", "2a", 0, 0, 0], ["Sn", "2b", 0, 0, 0.5], ["S", "8i", 0.1939, 0.1939, 0.3364]], "relaxed_in": "r²SCAN+rVV10", "starting_structure": "a guess, made by putting other elements into another crystal's structure, with its cell estimated from like compounds, by learned potentials and a fit to DFT's volumes"}, "ground_state": {"method": "r²SCAN+rVV10", "program": "our DFT code", "energy_above_hull_meV_per_atom": 0, "magnetic_order": "none"}, "run_times": {"this_property": ["Our DFT code, r²SCAN+rVV10 single point with Bader charges (8 atoms, 192 k-points): 26 s on 4 vCPUs (Intel Xeon)."]}}